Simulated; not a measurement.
{"formula": "FrGdO2", "space_group": "P6_3/mmc", "property": "orbital make-up of the electronic states", "method": {"name": "r²SCAN, with Löwdin's projections of the states", "program": "our DFT code", "known_error": "In our tests on 61 crystals, our DFT code and VASP agreed within 0.05 eV on a centre and 1 point on a share nine times in ten, but another choice of orbitals often changes a share by 10 to 60% of itself, and typically moves a centre by 0.1 eV, or by 0.3 for an early metal's d and 0.7 for a metal's p."}, "notes": ["Our DFT code projects the states on free atoms' orbitals, made orthogonal by Löwdin's method, and our own script averages over energy, so counts and shares are approximate.", "A shell's centre is the mean energy of the middle 80% of its filled states, over all its element's atoms, and its marks are the means around their 10% and 90% points. Its count includes its share of the bonds, so a formally empty shell has one too.", "What a shell has below the lowest energy that is counted, as in the 2s bands of N, O and F, is left out, so its count can be short.", "r²SCAN puts Gd's filled 4f states about 3 eV too high, and its empty ones too low.", "Energies are from the valence-band top, and states are counted down to −12 eV. A shell may have gaps between its marks, so its centre is a mean and needn't be a level. Weight in a distant band can pull a mark far out, and the centre too.", "The shares of the highest filled and the lowest empty state are means over any states that are degenerate with them. Those within 0.3 eV can differ, since a flatter band nearby can outweigh that state.", "The d shell of Gd is wide enough to take in part of the neighbours' states, so its weight in the filled states can be too high.", "These states are calculated without spin–orbit coupling, which would split Gd 4f.", "The remaining notes are on the crystal's structure and ground state.", "Nearly all the compounds of Fr from which the hull is built are copies of like elements' compounds, so a missing competing phase is likelier than usual.", "The gap in r²SCAN is typically 20 to 30% too narrow, by our tests.", "r²SCAN can choose the wrong magnetic order, or give one to a crystal that really has none."], "caution": "Some of these results are doubtful; see the notes after them.", "structure": {"cell": {"a": 3.627, "c": 13.942}, "sites": [["Fr", "2c", "1/3", "2/3", 0.25], ["Gd", "2a", 0, 0, 0], ["O", "4f", "1/3", "2/3", 0.5808]], "relaxed_in": "r²SCAN", "starting_structure": "a guess, made by putting other elements into another crystal's structure, with its cell estimated from like compounds, by learned potentials and a fit to DFT's volumes"}, "values": {"filled_shells": {"Gd 5d": {"electrons_per_atom": 1.2, "centre_eV": -1.75, "lower_mark_eV": -3.4, "upper_mark_eV": -0.9}, "Gd 4f": {"electrons_per_atom": 7.1, "centre_eV": -2.35, "lower_mark_eV": -2.5, "upper_mark_eV": -1.7}, "O 2p": {"electrons_per_atom": 5.0, "centre_eV": -1.25, "lower_mark_eV": -2.3, "upper_mark_eV": -0.4}}, "shares_within_0.3_eV_of_the_valence_band_top_percent": {"O 2p": 84, "Gd 4f": 10, "Gd 5d": 1, "the rest": 5}, "shares_within_0.3_eV_of_the_conduction_band_bottom_percent": {"Gd 5d": 30, "O 2p": 1, "Gd 4f": 1, "the rest": 68}, "shares_of_the_highest_filled_state_percent": {"O 2p": 84, "Gd 4f": 9, "the rest": 7}, "shares_of_the_lowest_empty_state_percent": {"Gd 5d": 31, "O 2p": 1, "the rest": 68}}, "ground_state": {"method": "r²SCAN", "program": "our DFT code", "energy_above_hull_meV_per_atom": 6, "magnetic_order": "antiferromagnetic"}, "notes_on_the_results": {"notes": ["The rest of the states lies in shells that aren't named, such as most elements' outer s, or in no orbital, as between the atoms. At the conduction-band bottom it is so large that the named shells are a poor description. Most metals' empty p shells aren't projected on, so their neighbours' counts and shares take in part of that weight."]}, "run_times": {"this_property": ["Our DFT code, r²SCAN single point with density of states (16 atoms, 84 k-points, 540-point k-mesh for the density of states, spin-polarised): 51 s on 16 vCPUs (Intel Xeon)."]}}